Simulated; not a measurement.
{"series": "The cleavage of fcc Cu, with Y on Cu sites, 1 in 4 cells", "what_changes": "the plane", "about": "These values are gathered from the members' own records, and the series may have further members that aren't given here. A pair of members is compared in the methods that have both. The methods disagree on it if two put it in opposite orders, each by more than any stated margin, and it's otherwise too close to tell if one is within that margin. Signs are counted likewise. A percentage is null where the mean size is within the margin. Agreement between methods doesn't show that they're right.", "quantities": [{"quantity": "the change in the relaxed work of separation, in eV for each guest", "methods_and_checks": ["The work of separation is the energy to part the crystal at a cut, per unit area, and so is the sum of the two new faces' energies. The rigid one moves the two sides apart with no atom relaxed, and the traction is its slope with the opening. The relaxed work's change for each guest is the guest's energy on the new face less that in the crystal, which is the segregation energy in Rice and Wang's theory of embrittlement. A negative one weakens the crystal. The number of guests is fixed, as in a fast fracture, and every cell is neutral. r²SCAN relaxed a member in VASP 6.6.1 (a patched build), and any other functional is a single point on its structures, strained to its own lattice but for HSE06 and r²SCAN+rVV10. On the cases calculated so far, the main method missed its check against published measurements, most of them taken from abstracts or at second hand: against solutes' measured enthalpies of segregation to elements' surfaces, the sign was right in 63 of 69. The size was off by 85% (0.33 eV) at the median of 30, and typically 1.7 times the measured one, and the order was right in 87% of the pairs whose measurements differ by over 30%."], "members": [{"member": "(1 1 1)"}, {"member": "(1 0 0)", "r2SCAN": -2.05, "PBEsol": -1.89, "RPBE": -1.37, "r2SCAN+rVV10": -2.17}]}, {"quantity": "the change in the peak of the rigid traction, in per cent", "methods_and_checks": ["The work of separation is the energy to part the crystal at a cut, per unit area, and so is the sum of the two new faces' energies. The rigid one moves the two sides apart with no atom relaxed, and the traction is its slope with the opening. The relaxed work's change for each guest is the guest's energy on the new face less that in the crystal, which is the segregation energy in Rice and Wang's theory of embrittlement. A negative one weakens the crystal. The number of guests is fixed, as in a fast fracture, and every cell is neutral. r²SCAN relaxed a member in VASP 6.6.1 (a patched build), and any other functional is a single point on its structures, strained to its own lattice but for HSE06 and r²SCAN+rVV10. On the cases calculated so far, the main method missed its check against published measurements, most of them taken from abstracts or at second hand: against solutes' measured enthalpies of segregation to elements' surfaces, the sign was right in 63 of 69. The size was off by 85% (0.33 eV) at the median of 30, and typically 1.7 times the measured one, and the order was right in 87% of the pairs whose measurements differ by over 30%."], "members": [{"member": "(1 1 1)"}, {"member": "(1 0 0)", "r2SCAN": -18.2, "PBEsol": -17.9, "RPBE": -16.1, "r2SCAN+rVV10": -17.7}]}]}